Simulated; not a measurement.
{"property": "nucleation of a metal on a surface: a small cluster, flat against heaped", "metal": "Al", "atoms": 5, "substrate": "Cu(100)", "series": ["Al clusters on Cu(100), by the number of atoms", "Clusters of 5 atoms on Cu(100), by the metal", "Clusters of 5 Al atoms, by the substrate"], "slab": "The slab was cut from the bulk crystal, and its lowest 32 atoms are held. Its cell has 80 atoms.", "method": "Plane-wave PAW DFT, with a dipole correction, a 3×3 k-mesh and 0.15 eV of Gaussian smearing, from which the energies are extrapolated to none. r²SCAN+rVV10 (cutoff 450 eV) chose the structures. RPBE (420 eV) and PBEsol (420 eV) relaxed those again wherever they give a value, with no wider search. Each of these has its own lattice constant. In the DFT code each final energy had a search for lower electronic states with collinear spins, which doesn't try every magnetic order. There is no spin–orbit, zero-point or thermal term, and no vibrations were calculated. The free atom is in each method's lowest state, which needn't be the real atom's.", "search": "The learned potentials PET-MAD-S v1.6.0 and PET-OMat-S v1.0.0 (with D3) relaxed 200 random, grown and altered starts, and any that split or came within 4.3 Å of its periodic image was dropped. r²SCAN+rVV10 at 450 eV on a 2×2 k-mesh shifted off Γ began to relax 11 of their low structures, and went on with 4, of which 2 had the full settings. A potential also chose some of the relaxations' steps, but every structure here ends on DFT's own forces (at most 0.06 eV/Å, or 0.08 in the other relaxed methods).", "definitions": "A cluster is heaped if an atom sits on top of others, or stands over 1.2 Å above one and clearly further from the slab, so an upright one counts. Any other is called flat, and can be tilted, puckered or even three-dimensional. Either may be a saddle. One under which a bond of the slab has parted counts apart, as reacted. Reactions, alloying and defects weren't searched for. But for their difference, the energies are of the lower of flat and heaped, and a positive binding is a gain.", "known_errors": "This method missed our own marks against measurements. In r²SCAN+rVV10, dimers' binding on metals had a median error of 47% (0.09 eV; always guessing the measured median gives 34%), too strong in 6 of 14, with the right sign in 10 of 11 changes over 0.1 eV. Lone atoms' binding, nearly all on metals, had a median error of 26% (0.53 eV; always guessing the measured median gives 15%), too strong in 21 of 26, with the right sign in 48 of 62 changes over 0.1 eV. Whether the flat cluster of six is the lower gave the observed wetting in 50 of 59 pairs, and wrongly said 'wets' in 9 and 'does not wet' in 0, while guessing that metals alone are wetted gets 50. No nitride, silica or passivated face was among these. A search of twice the effort from another seed, on 25 random pairs of this sort, ended over 0.1 eV lower for 8 of 129 structures and as much higher for 1 (by at most 1.2 eV, or 11% of that one's binding against free atoms). It found 6 forms that the first hadn't, and missed 3. With a denser mesh (and a metal one layer thicker) or a wider sheet, the binding per atom of 12 clusters of four against free atoms moved by at most 0.09 eV (2%). Heaped less flat moved by at most 0.11 eV (10% of its mean size), but for one case whose new search missed the lowest heap, by 2.0 eV.", "doubts": ["Some of these results are doubtful; see the notes after them."], "energies_eV": {"heaped less flat, for the whole cluster (positive if flat is lower)": {"r²SCAN+rVV10": 0.27, "RPBE": 0.07, "PBEsol": 0.31}, "binding per atom, against lone adatoms": {"r²SCAN+rVV10": 0.22, "RPBE": 0.22, "PBEsol": 0.2}, "binding of the last atom, against a lone adatom": {"r²SCAN+rVV10": 0.17, "RPBE": 0.2, "PBEsol": 0.17}, "energy per atom over the bulk metal": {"r²SCAN+rVV10": -0.27, "RPBE": -0.1, "PBEsol": -0.24}, "binding per atom, against free atoms": {"r²SCAN+rVV10": 4.0, "RPBE": 3.26, "PBEsol": 4.05}, "binding against two clusters, of 3 and 2 atoms": {"r²SCAN+rVV10": 0.54, "RPBE": 0.54, "PBEsol": 0.53}}, "agreement_on_the_sign": {"heaped less flat, for the whole cluster (positive if flat is lower)": "all 3 methods agree", "binding per atom, against lone adatoms": "all 3 methods agree"}, "structures_in_r²SCAN+rVV10": {"surface_cell_ang": [[10.07, 0.0], [0.0, 10.07]], "flat": {"shape": "planar", "raised_atoms": 0, "distances_between_neighbours_ang": [2.61, 2.62, 2.66, 2.66, 2.7], "each_atom's_nearest_in_the_slab_ang": ["Cu 2.47, Cu 2.49, Cu 2.61, Cu 2.66", "Cu 2.43, Cu 2.46, Cu 2.48, Cu 2.62", "Cu 2.41, Cu 2.46, Cu 2.49, Cu 2.66", "Cu 2.42, Cu 2.42, Cu 2.49, Cu 2.49", "Cu 2.43, Cu 2.47, Cu 2.48, Cu 2.61"], "heights_over_the_clean_slab's_highest_atom_but_H_ang": [1.82, 1.75, 1.76, 1.7, 1.75], "largest_move_of_a_slab_atom_but_H_ang": 0.13, "atoms'_Hirshfeld_moments_muB": [0.0, 0.0, 0.0, 0.0, 0.0], "moment_of_the_cell_muB": 0.0, "work_function_eV": 4.4, "binding_within_the_cluster_lifted_off_and_frozen_eV": 8.36, "binding_of_that_frozen_cluster_to_the_slab_eV": 11.66, "distance_to_its_periodic_image_ang": 4.9, "atoms_from_its_middle_ang": ["Al 1.10 0.49 0.07", "Al -1.58 -2.07 -0.01", "Al 1.08 -2.12 0.01", "Al 0.99 3.10 -0.06", "Al -1.60 0.60 0.00"], "nearest_slab_atoms_ang": ["Cu 2.29 -3.29 -1.72", "Cu -0.29 4.32 -1.71", "Cu 2.26 4.32 -1.71", "Cu -2.82 -3.29 -1.71", "Cu -2.83 1.80 -1.72", "Cu -0.26 -3.33 -1.67", "Cu -0.33 1.82 -1.74", "Cu 2.34 -0.77 -1.67", "Cu -2.86 -0.74 -1.66", "Cu 2.33 1.77 -1.68", "Cu -0.25 -0.72 -1.82"]}, "heaped": {"shape": "three-dimensional", "raised_atoms": 1, "distances_between_neighbours_ang": [2.63, 2.63, 2.63, 2.63, 2.75, 2.75, 2.75, 2.75], "each_atom's_nearest_in_the_slab_ang": ["Cu 2.40, Cu 2.49, Cu 2.49, Cu 2.59", "Cu 2.40, Cu 2.49, Cu 2.49, Cu 2.59", "Cu 2.40, Cu 2.49, Cu 2.49, Cu 2.59", "Cu 2.40, Cu 2.49, Cu 2.49, Cu 2.59", "Cu 3.49"], "heights_over_the_clean_slab's_highest_atom_but_H_ang": [1.76, 1.76, 1.76, 1.76, 3.54], "largest_move_of_a_slab_atom_but_H_ang": 0.12, "bader_charge_e": 3.46, "atoms'_Hirshfeld_moments_muB": [0.0, 0.0, 0.0, 0.0, 0.0], "moment_of_the_cell_muB": 0.0, "work_function_eV": 4.39, "binding_within_the_cluster_lifted_off_and_frozen_eV": 9.06, "binding_of_that_frozen_cluster_to_the_slab_eV": 10.69, "distance_to_its_periodic_image_ang": 7.3, "atoms_from_its_middle_ang": ["Al -1.37 1.37 -0.36", "Al -1.37 -1.37 -0.36", "Al 1.37 1.37 -0.35", "Al 1.37 -1.37 -0.35", "Al 0.00 0.00 1.42"], "nearest_slab_atoms_ang": ["Cu -2.55 -2.55 -2.08", "Cu 2.55 2.55 -2.08", "Cu 2.55 -2.55 -2.08", "Cu -2.55 2.55 -2.08", "Cu 0.00 -2.60 -2.03", "Cu 0.00 2.60 -2.03", "Cu -2.60 0.00 -2.03", "Cu 2.60 0.00 -2.03", "Cu 0.00 0.00 -2.07"]}}, "lone_adatom": {"binding_against_the_free_atom_eV": {"r²SCAN+rVV10": 3.79, "RPBE": 3.04, "PBEsol": 3.85}, "in_r²SCAN+rVV10": {"each_atom's_nearest_in_the_slab_ang": ["Cu 2.42, Cu 2.42, Cu 2.42, Cu 2.42"], "heights_over_the_clean_slab's_highest_atom_but_H_ang": [1.63], "largest_move_of_a_slab_atom_but_H_ang": 0.06, "bader_charge_e": 0.97, "atoms'_Hirshfeld_moments_muB": [0.0], "moment_of_the_cell_muB": 0.0, "work_function_eV": 4.52}}, "free_atom's_unpaired_electrons": {"r²SCAN+rVV10": 1.0, "RPBE": 1.0, "PBEsol": 1.0}, "bulk_metal_cohesive_energy_eV": {"r²SCAN+rVV10": 3.74, "RPBE": 3.16, "PBEsol": 3.81}, "clean_slab_in_r²SCAN+rVV10": {"work_function_eV": 4.6}, "other_runs": "Those of the lone adatom, the clean slab and the other references are in this pair's record of two atoms, and each smaller cluster's in its own.", "notes_on_the_results": {"doubts": ["With 4 and 5 Al a learned potential gave a lower structure that came too near its periodic image, such as an endless chain, so a larger cell may hold a lower and longer shape."]}, "run_times": ["search for a cluster's structures on the learned potential PET-MAD-S v1.6.0 (85 atoms): 414 s on 8 vCPUs (Intel Xeon).", "search for a cluster's structures on the learned potential PET-OMat-S v1.0.0 (85 atoms): 255 s on 8 vCPUs (Intel Xeon).", "r²SCAN+rVV10 points of a first look at a cluster (first steps chosen on PET-MAD-S v1.6.0, corrected to them), in the DFT code, 6 runs (85 atoms): 124 to 268 s each on 8 vCPUs (AMD EPYC, Intel Xeon).", "r²SCAN+rVV10 points of a first look at a cluster (first steps chosen on PET-OMat-S v1.0.0, corrected to them), in the DFT code, 5 runs (85 atoms): 90 to 351 s each on 8 vCPUs (AMD EPYC, AMD EPYC 9755, Intel Xeon).", "r²SCAN+rVV10 points that relax a cluster, with the search for lower states (first steps chosen on PET-MAD-S v1.6.0, corrected to them), in the DFT code, 2 runs (85 atoms): 493 to 1,212 s each on 16 vCPUs (AMD EPYC, Intel Xeon).", "RPBE points that relax a cluster, with the search for lower states (first steps chosen on PET-MAD-S v1.6.0, corrected to them), in the DFT code, 2 runs (85 atoms): 367 to 388 s each on 16 vCPUs (AMD EPYC, Intel Xeon).", "PBEsol points that relax a cluster, with the search for lower states (first steps chosen on PET-MAD-S v1.6.0, corrected to them), in the DFT code, 2 runs (85 atoms): 301 to 712 s each on 16 vCPUs (Intel Xeon).", "r²SCAN+rVV10 single points of a cluster lifted off its slab, with the search for lower states, in the DFT code, 2 runs (5 atoms): 194 to 335 s each on 8 vCPUs (AMD EPYC 9755)."]}